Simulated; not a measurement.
{"formula": "ScTiNi", "space_group": "Pnma", "property": "plasma frequency and Fermi velocity", "method": {"name": "r²SCAN", "program": "The DFT code and BoltzTraP2 26.3.1", "known_error": "In our tests on 28 metals, its plasma frequencies missed the measured ones by 13% in the median and were mostly too high, most of all in the magnets Fe and FeSn, at 1.7 and 2.6 times the measured."}, "notes": ["BoltzTraP2 interpolated the bands from 440 irreducible k-points. The sums over the Fermi surface are at 300 K, without spin–orbit coupling. The plasma frequency is Drude's, unscreened. All electrons are taken to have one mean free path λ, which isn't calculated. Correlations that make electrons heavier are left out."], "caution": "The crystal's structure or ground state is in some doubt; see the notes after the results.", "structure": {"cell": {"a": 6.275, "b": 4.335, "c": 7.378}, "sites": [["Sc", "4c", 0.0196, 0.25, 0.1786], ["Ti", "4c", 0.1429, 0.25, 0.5826], ["Ni", "4c", 0.2711, 0.25, 0.9058]], "relaxed_in": "r²SCAN", "starting_structure": "a guess, made by putting other elements into another crystal's structure, and relaxing or resizing it with learned potentials"}, "values": {"plasma_frequency_eV": 2.28, "rms_fermi_velocity_1e5_m_per_s": 2.38, "resistivity_times_mean_free_path_1e-16_ohm_m2": 25.1, "lowest_plasma_frequency_eV": 2.0, "highest_plasma_frequency_eV": 2.53, "resistivity_times_mean_free_path_along_best_axis_1e-16_ohm_m2": 19.6, "resistivity_times_mean_free_path_along_worst_axis_1e-16_ohm_m2": 30.7}, "ground_state": {"method": "r²SCAN", "program": "dft", "energy_above_hull_meV_per_atom": 0, "magnetic_order": "none"}, "notes_on_the_results": {"notes": ["The plasma frequency is 2.53 eV along a, 2.28 along b and 2.00 along c, with a root mean square of 2.28. On their own k-mesh, these sums have 0.59 states per eV and atom at the Fermi level.", "The resistivity times λ is 19.6 × 10⁻¹⁶ Ω m² along a, 28.0 along b and 30.7 along c, with a harmonic mean of 25.1.", "The remaining notes are on the crystal's structure and ground state.", "Learned potentials relaxed some other structures of this formula and put them higher, and DFT didn't calculate them, so one may still be lower."]}, "run_times": {"this_property": ["r²SCAN single point with band energies, 5 runs (12 atoms, 224 k-points): from 14 s (bands at 75 k-points) to 34 s (bands at 440 k-points) on 16 vCPUs (AMD EPYC), summing to 1.8 min.", "BoltzTraP2, band interpolation and Boltzmann transport, 3 runs (12 atoms, 8 bands): from 4 s (75 irreducible k-points) to 6 s (440 irreducible k-points) on 4 vCPUs (AMD EPYC), summing to 14 s.", "Together these used 29 vCPU-minutes."]}}